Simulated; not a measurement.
{"series": "Adsorption of the compounds SiX4 on amorphous Al₂O₃ with 7.2 OH per nm², beyond DFT", "what_changes": "the ligands", "about": "These values are gathered from the members' own records, and the series may have further members that aren't given here. A pair of members is compared in the methods that have both. The methods disagree on it if two put it in opposite orders, each by more than any stated margin, and it's otherwise too close to tell if one is within that margin. Signs are counted likewise. A percentage is null where the mean size is within the margin. Agreement between methods doesn't show that they're right.", "quantities": [{"quantity": "adsorption energy, in eV", "methods_and_checks": ["Plane-wave PAW DFT, with one adsorbate in a periodic slab's cell. A learned potential proposed the poses, r²SCAN+rVV10 relaxed the best, and the other functionals took its lowest structure, which they relaxed again on metals and left as it was elsewhere, so another form may be lower in them. Each value is for the lowest structure found in which the adsorbate stays whole, counted from the clean slab and the free adsorbate, and is negative for binding. A member that reacted in every start, or in effect in its lowest structure, is missing. Reactions weren't searched for and no barrier was calculated, so a member with no remark on a lower product may be only metastable too. Members can also differ in their cell, as each one's coverage shows, and unlike surfaces in their slab's thickness and in how fully they're ended. The methods beyond DFT are single points on r²SCAN+rVV10's structures. The RPA takes the whole slab and PBEsol's orbitals, and rSE adds renormalised single excitations. A CCSD(T)-corrected value is RPA+rSE's on the slab, or failing that r²SCAN+rVV10's, plus CCSD(T)'s difference from it on a capped cluster."], "members": [{"member": "SiH4", "note": "0.9 per nm²; no bond to the surface, with 1 O–H bond of the slab opened; counted from a metastable form of the clean slab; in r²SCAN+rVV10 its class is unchecked against measurements; in RPA+rSE its class is unchecked against measurements", "RPA+rSE": -0.43, "RPA": -0.3, "r²SCAN+rVV10": -0.46, "rev-vdW-DF2": -0.36, "RPBE-D3": -0.39, "HSE06-D3": -0.53, "ωB97M-V": -0.51}, {"member": "SiCl4", "note": "0.9 per nm²; Si bonded to the surface's O at 1.73 Å, hydrogen-bonded, with 1 O–H bond of the slab opened, reaching below the outermost atoms; counted from a metastable form of the clean slab; in r²SCAN+rVV10 its class is unchecked against measurements; in RPA+rSE its class is unchecked against measurements", "RPA+rSE": -0.77, "RPA": -0.56, "r²SCAN+rVV10": -0.85, "rev-vdW-DF2": -0.63, "RPBE-D3": -0.49, "HSE06-D3": -0.99, "ωB97M-V": -0.95}], "agreement": {"margin": 0.05, "all methods": {"on_each_member's_sign": {"agree": 2, "disagree": 0}, "on_each_pair's_order": {"agree": 1, "disagree": 0}}, "RPA against RPA+rSE": {"on_each_member's_sign": {"agree": 2, "disagree": 0}, "on_each_pair's_order": {"agree": 1, "disagree": 0}, "mean_difference": 0.17, "mean_absolute_difference_as_percent_of_the_mean_size": 28.3, "mean_absolute_difference_in_changes_between_members_as_percent_of_their_mean_size": 23.5}, "r²SCAN+rVV10 against RPA+rSE": {"on_each_member's_sign": {"agree": 2, "disagree": 0}, "on_each_pair's_order": {"agree": 1, "disagree": 0}, "mean_difference": -0.055, "mean_absolute_difference_as_percent_of_the_mean_size": 9.2, "mean_absolute_difference_in_changes_between_members_as_percent_of_their_mean_size": 14.7}, "rev-vdW-DF2 against RPA+rSE": {"on_each_member's_sign": {"agree": 2, "disagree": 0}, "on_each_pair's_order": {"agree": 1, "disagree": 0}, "mean_difference": 0.105, "mean_absolute_difference_as_percent_of_the_mean_size": 17.5, "mean_absolute_difference_in_changes_between_members_as_percent_of_their_mean_size": 20.6}, "RPBE-D3 against RPA+rSE": {"on_each_member's_sign": {"agree": 2, "disagree": 0}, "on_each_pair's_order": {"agree": 1, "disagree": 0}, "mean_difference": 0.16, "mean_absolute_difference_as_percent_of_the_mean_size": 26.7, "mean_absolute_difference_in_changes_between_members_as_percent_of_their_mean_size": 70.6}, "HSE06-D3 against RPA+rSE": {"on_each_member's_sign": {"agree": 2, "disagree": 0}, "on_each_pair's_order": {"agree": 1, "disagree": 0}, "mean_difference": -0.16, "mean_absolute_difference_as_percent_of_the_mean_size": 26.7, "mean_absolute_difference_in_changes_between_members_as_percent_of_their_mean_size": 35.3}, "ωB97M-V against RPA+rSE": {"on_each_member's_sign": {"agree": 2, "disagree": 0}, "on_each_pair's_order": {"agree": 1, "disagree": 0}, "mean_difference": -0.13, "mean_absolute_difference_as_percent_of_the_mean_size": 21.7, "mean_absolute_difference_in_changes_between_members_as_percent_of_their_mean_size": 29.4}}}]}